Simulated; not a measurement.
{"material": "Pm-3m NiAl(110) on P2₁/m Bi₂In₄S₉(001)", "family": "metals on semiconductors and insulators", "design": {"substrate": "Bi2In4S9", "film": "NiAl", "fit": 1}, "method": "One abrupt interface between two stoichiometric slabs in vacuum, at 0 K, with the film strained to the substrate. Indices are on the axes of each space group's standard setting. Each crystal was relaxed beforehand in r²SCAN+rVV10 in VASP. The learned potential PET-MAD ranked its faces and endings, and with D3 chose the arrangement, and but for magnetic metals and some other magnets set the film's thinning and inner displacements and each slab's far face, which DFT holds as they are. r²SCAN+rVV10 in our DFT code (PAW, 480 eV, dipole correction) relaxed up to 6 Å on each side of the interface, and the same atoms of each slab alone, for up to three pairs of endings. The values are those of the pair with the highest work of separation less the cost of its two cuts, which is the potential's less what the bare slabs gain in DFT. Band edges are those of the unstrained bulk crystals in HSE06, plus any spin–orbit shift, lined up by the atoms' potentials in each slab's middle, and followed to the interface along any field there. The spin–orbit shifts of Bi₂In₄S₉ are HSE06's own, on that build. They're how far the whole zone's edges move, against the mean potential, when the coupling is turned on.", "check_against_measurements": {"summary": "The barriers were compared with published measurements on 249 pairs, whatever face was measured and with a pair's two barriers related by its measured gap, and were 0.45 eV off for electrons and 0.53 for holes (root mean square), with the largest misses on wide gaps. Their differences between two substrates under one metal beat predicting none, though for electrons only narrowly without the gaps of over 5 eV, but those between two metals on one substrate didn't: they were 0.44 eV off against 0.38, though 70% of those measured at 0.2 eV or more had the right sign. The works were compared with those of 62 pairs, mostly from liquid drops on ceramics or glass and then raised by 28% (the median by which the solid metals' calculated surface energies exceed their liquids' measured surface tensions), and were 0.76 J/m² too high on average, most of all on nitrides, SiC and diamond, and their differences were worse than predicting none (1.04 against 0.54 J/m²). The dipole is unchecked. Where two metals' barriers were calculated to differ by 0.65 eV or more, the measured difference was typically a third of that, so a ranking of metals is the calculation's, and may not hold in real contacts. The 25 electron barriers that were calculated at 0.6 eV or less, with 1.5 eV or more for holes, were 0.5 eV too low on average. About a fifth of the library was added after this comparison: most of its magnets, ordered alloys and semimetals, every crystal of over 24 atoms, and those with Pr, Nd or a noble gas. Eleven electron barriers with those metals, seven of them Cr's, were then 0.77 eV off, or 0.43 without Cr on BN, which was 2.2 eV too low. Three more were stopped unfinished.", "properties": {"electron barrier": {"bar": "missed, with an error in a change of substrate of 0.63 eV, against a bar of 0.40 and 1.31 for predicting no change", "least_change_taken_as_resolved": "0.65 eV"}, "hole barrier": {"bar": "missed, with an error in a change of substrate of 0.80 eV, against a bar of 0.40 and 1.71 for predicting no change", "least_change_taken_as_resolved": "0.8 eV"}}, "failed": {"a barrier's change between two metals on one substrate": "an error of 0.44 eV, against a bar of 0.40 and 0.38 for predicting no change", "work of separation": "an error in a change of 1.04 J/m², against a bar of 0.45 and 0.54 for predicting no change"}}, "known_limit": "Against measurements of liquid metals on crystals with a gap, this method's works of separation did worse than predicting no change. They are those of ideal, clean faces, and can be many times the measured ones, above all on diamond, SiC and nitrides.", "warnings": ["Only those faces of Bi₂In₄S₉ that have small cells were tried, so it may have one of lower energy.", "Nothing tests how far the two crystals would react in time, or whether this interface could be grown. Other faces, endings or oxygen contents can give very different values."], "caution": "Some of these results are doubtful; see the notes after them.", "substrate": {"formula": "Bi2In4S9", "space_group": "P2_1/m", "lattice_lengths_A": [11.127, 3.925, 16.244], "face": "(001)", "cells_in_the_ending": 1, "outer_planes_before_relaxing": "S, BiS at 0.4 Å, In at 0.8 Å, S at 1.8 Å", "on_the_relaxed_bare_face": "each element's outermost atom lies at a depth of 0.0 Å for S, 0.9 Å for In and 1.4 Å for Bi", "hse06_gap_eV": 2.17, "r2scan_rvv10_gap_without_spin_orbit_coupling_eV": 2.06, "spin_orbit_coupling_included": true, "bare_ionisation_energy_eV": 6.45, "bare_electron_affinity_eV": 4.27}, "film": {"formula": "NiAl", "space_group": "Pm-3m", "lattice_lengths_A": [2.857, 2.857, 2.857], "face": "(110)", "cells_in_the_ending": 1, "outer_planes_before_relaxing": "NiAl, NiAl at 2.0 Å", "on_the_relaxed_bare_face": "each element's outermost atom lies at a depth of 0.0 Å for Al and 0.3 Å for Ni", "note": "The lattice lengths are the unstrained crystal's, and the bare levels the strained film's.", "bare_work_function_eV": 4.83}, "fit": "4 cells of NiAl(110) on 1 of Bi₂In₄S₉(001), with [1-10] along [010], in 43.7 Å² and 108 atoms; the film is strained by −2.6% and −2.9% in the plane and +1.6% along its normal", "values": {"electron_barrier_eV": 0.3, "hole_barrier_eV": 1.87, "work_of_separation_J_per_m2": 1.15, "shortest_distance_across_A": 2.35, "interface_dipole_eV": 0.25}, "standard_errors": {"electron_barrier_eV": 0.21, "hole_barrier_eV": 0.21, "interface_dipole_eV": 0.13, "shortest_distance_across_A": 0.05}, "definitions": {"electron_barrier_eV": "The substrate's conduction edge less the Fermi level.", "hole_barrier_eV": "The Fermi level less the substrate's valence edge.", "work_of_separation_J_per_m2": "The energy to part the interface into two relaxed slabs, with the film still strained.", "shortest_distance_across_A": "The shortest distance between an atom of the substrate and one of the film.", "interface_dipole_eV": "How far joining raises the film's levels against the substrate's, from where a common vacuum level puts them.", "standard_errors": "Rough allowances for tied endings, a field in a slab, charge in r²SCAN's bands or a semimetal's gap on the k-mesh. They aren't statistical, and leave out the method's own error."}, "search": ["the learned potential PET-MAD, with D3's dispersion, relaxed 30 placings of 3 pairs of endings, and has a work of separation of 1.19 J/m² for this one", "Bi₂In₄S₉ ends, before relaxing and in one cell of its face, in S, BiS at 0.4 Å, In at 0.8 Å, S at 1.8 Å", "NiAl ends, before relaxing and in one cell of its face, in NiAl, NiAl at 2.0 Å"], "other_endings": ["in the same DFT with Bi₂In₄S₉ ending in Bi, InS₂ at 0.3 Å, S at 0.7 Å, S at 2.6 Å, which ranks 0.02 J/m² behind: electron barrier 0.73 eV, hole barrier 1.44 eV, dipole −0.01 eV and work of separation 1.15 J/m², with a bare ionisation energy of 6.28 eV for Bi₂In₄S₉ and Ni–S nearest across (its joined cell's furthest atom, of S, moved 2.55 Å; less sure, for a rearranged joined cell and the start of a reaction or of mixing)", "in the same DFT with Bi₂In₄S₉ ending in Bi, S at 0.3 Å, S at 2.6 Å, InS at 3.0 Å (the cut goes through a plane of InS₂, and leaves it partly filled, with S), which ranks 0.29 J/m² behind: electron barrier 1.35 eV, hole barrier 0.83 eV, dipole +0.93 eV and work of separation 0.94 J/m², with a bare ionisation energy of 4.72 eV for Bi₂In₄S₉ and Ni–S nearest across (its joined cell's furthest atom, of S, moved 5.33 Å; less sure, for states deep in a bare slab's gap, a rearranged joined cell, a rearranged bare slab and the start of a reaction or of mixing)", "another pair of endings ties with the first, in this ranking or in the potential's alone, so its values could have come first"], "bonding": "shortest distance across 2.35 Å (Ni–S, the film's atom first); contacts within 1.17 times their covalent radii and 0.7 Å of both atoms' shortest: Ni–S 4.6 per nm² at 2.35–2.42 Å, Al–S 9.2 per nm² at 2.39–2.45 Å, Ni–In 2.3 per nm² at 2.52 Å, Ni–Bi 2.3 per nm² at 2.82 Å, Al–In 2.3 per nm² at 3.07 Å, Al–Bi 2.3 per nm² at 3.14 Å", "structure": {"cell_A": [[3.925, 0.0, 0.0], [0.0, 11.127, 0.0], [0.0, 0.0, 57.6]], "symbols": "S S Bi In S In S S S In Bi S S In S S In S S Bi In S S S In S In Bi S S S S Bi In S In S S S In Bi S S In S S In S S Bi In S S S In S In Bi S S Ni Al Ni Al Ni Al Ni Al Ni Al Ni Al Ni Al Ni Al Ni Al Ni Al Ni Al Ni Al Ni Al Ni Al Ni Al Ni Al Ni Al Ni Al Ni Al Ni Al Ni Al Ni Al Ni Al Ni Al", "substrate_atoms": 60, "positions_from_the_learned_potential_A": [[2.93, 2.21, 7.18], [0.99, 8.76, 7.7], [0.99, 0.07, 8.6], [0.97, 3.62, 8.07], [2.94, 5.41, 8.48], [2.95, 7.98, 9.3], [2.95, 10.5, 10.26], [0.98, 3.0, 10.54], [0.98, 7.21, 10.85], [2.94, 4.55, 10.93], [0.98, 10.96, 12.97], [2.94, 5.21, 13.3], [2.94, 1.67, 13.32], [0.98, 6.85, 13.35], [2.94, 8.85, 13.7], [0.98, 10.97, 15.56], [2.94, 1.84, 15.91], [0.98, 7.02, 15.94], [0.98, 3.49, 15.95], [2.94, 8.86, 16.29], [0.98, 4.77, 18.04], [2.94, 0.72, 18.16], [2.94, 6.06, 18.83], [0.98, 9.23, 19.68], [0.98, 0.73, 19.76], [0.98, 3.29, 20.15], [2.94, 4.76, 21.18], [2.94, 8.91, 21.48], [2.94, 0.43, 21.66], [0.98, 6.32, 22.0], [2.94, 3.59, 23.46], [0.98, 9.48, 23.8], [0.98, 1.0, 23.98], [0.98, 5.15, 24.28], [2.94, 6.63, 25.3], [2.94, 9.18, 25.69], [2.94, 0.69, 25.78], [0.98, 3.85, 26.63], [0.98, 9.19, 27.3], [2.94, 5.14, 27.42], [0.98, 1.05, 29.17], [2.94, 6.42, 29.5], [2.94, 2.89, 29.52], [0.98, 8.07, 29.55], [2.94, 10.07, 29.9], [0.98, 1.06, 31.76], [2.94, 3.06, 32.11], [0.98, 8.24, 32.14], [0.98, 4.71, 32.15], [2.94, 10.08, 32.48], [0.99, 6.24, 34.08], [2.94, 1.82, 34.35], [2.95, 7.27, 35.09], [1.02, 10.46, 35.95], [0.97, 1.86, 35.89], [0.9, 4.41, 36.17], [2.81, 4.8, 37.75], [2.9, 9.43, 37.49], [3.54, 1.84, 38.18], [1.19, 7.32, 38.27], [0.5, 4.58, 50.24], [2.46, 5.97, 50.42], [2.46, 4.58, 48.24], [0.5, 5.97, 48.28], [0.5, 4.58, 46.24], [2.46, 5.97, 46.23], [2.46, 4.57, 44.2], [0.5, 5.96, 44.19], [0.51, 4.56, 42.13], [2.44, 5.97, 42.19], [2.48, 4.57, 40.22], [0.49, 5.95, 40.07], [0.5, 7.36, 50.24], [2.46, 8.75, 50.42], [2.46, 7.36, 48.24], [0.5, 8.75, 48.28], [0.5, 7.36, 46.24], [2.46, 8.75, 46.23], [2.47, 7.36, 44.2], [0.5, 8.75, 44.19], [0.45, 7.36, 42.12], [2.45, 8.76, 42.18], [2.44, 7.37, 40.26], [0.52, 8.78, 40.1], [0.5, 10.14, 50.24], [2.46, 0.4, 50.42], [2.46, 10.14, 48.24], [0.5, 0.4, 48.28], [0.5, 10.14, 46.24], [2.46, 0.4, 46.23], [2.46, 10.15, 44.2], [0.5, 0.41, 44.18], [0.51, 10.16, 42.16], [2.49, 0.4, 42.17], [2.5, 10.16, 40.17], [0.54, 0.38, 39.9], [0.5, 1.79, 50.24], [2.46, 3.19, 50.42], [2.46, 1.79, 48.24], [0.5, 3.19, 48.28], [0.5, 1.79, 46.24], [2.46, 3.19, 46.23], [2.46, 1.79, 44.2], [0.5, 3.18, 44.18], [0.54, 1.78, 42.06], [2.49, 3.17, 42.17], [2.48, 1.77, 40.24], [0.54, 3.19, 39.97]], "relaxed_positions_A": [[2.93, 2.21, 7.18], [0.99, 8.76, 7.7], [0.99, 0.07, 8.6], [0.97, 3.62, 8.07], [2.94, 5.41, 8.48], [2.95, 7.98, 9.3], [2.95, 10.5, 10.26], [0.98, 3.0, 10.54], [0.98, 7.21, 10.85], [2.94, 4.55, 10.93], [0.98, 10.96, 12.97], [2.94, 5.21, 13.3], [2.94, 1.67, 13.32], [0.98, 6.85, 13.35], [2.94, 8.85, 13.7], [0.98, 10.97, 15.56], [2.94, 1.84, 15.91], [0.98, 7.02, 15.94], [0.98, 3.49, 15.95], [2.94, 8.86, 16.29], [0.98, 4.77, 18.04], [2.94, 0.72, 18.16], [2.94, 6.06, 18.83], [0.98, 9.23, 19.68], [0.98, 0.73, 19.76], [0.98, 3.29, 20.15], [2.94, 4.76, 21.18], [2.94, 8.91, 21.48], [2.94, 0.43, 21.66], [0.98, 6.32, 22.0], [2.94, 3.59, 23.46], [0.98, 9.48, 23.8], [0.98, 1.0, 23.98], [0.98, 5.15, 24.28], [2.94, 6.63, 25.3], [2.94, 9.18, 25.69], [2.94, 0.69, 25.78], [0.98, 3.85, 26.63], [0.98, 9.19, 27.3], [2.94, 5.14, 27.42], [0.98, 1.05, 29.17], [2.94, 6.42, 29.5], [2.94, 2.89, 29.52], [0.98, 8.07, 29.55], [2.94, 10.07, 29.9], [0.98, 1.06, 31.76], [2.94, 3.06, 32.11], [0.98, 8.24, 32.14], [0.98, 4.71, 32.15], [2.94, 10.08, 32.48], [0.99, 6.19, 34.12], [2.92, 1.82, 34.33], [2.95, 7.3, 35.05], [0.98, 10.44, 35.9], [0.96, 1.83, 35.87], [0.87, 4.39, 36.14], [2.78, 4.83, 37.75], [2.85, 9.42, 37.48], [3.59, 1.85, 38.19], [1.14, 7.33, 38.24], [0.51, 4.58, 50.29], [2.47, 5.97, 50.47], [2.47, 4.58, 48.3], [0.51, 5.97, 48.34], [0.51, 4.58, 46.29], [2.47, 5.97, 46.29], [2.46, 4.58, 44.24], [0.51, 5.97, 44.22], [0.51, 4.56, 42.12], [2.46, 5.97, 42.22], [2.49, 4.58, 40.24], [0.5, 5.96, 40.09], [0.51, 7.36, 50.29], [2.47, 8.76, 50.47], [2.47, 7.36, 48.3], [0.51, 8.75, 48.34], [0.51, 7.36, 46.29], [2.47, 8.75, 46.29], [2.48, 7.37, 44.23], [0.51, 8.76, 44.23], [0.48, 7.37, 42.14], [2.46, 8.77, 42.21], [2.44, 7.38, 40.28], [0.52, 8.78, 40.11], [0.51, 10.15, 50.29], [2.47, 0.41, 50.47], [2.47, 10.14, 48.3], [0.51, 0.41, 48.34], [0.51, 10.14, 46.29], [2.47, 0.41, 46.29], [2.47, 10.15, 44.23], [0.5, 0.42, 44.21], [0.52, 10.17, 42.14], [2.49, 0.41, 42.19], [2.51, 10.15, 40.18], [0.56, 0.39, 39.91], [0.51, 1.8, 50.29], [2.47, 3.19, 50.47], [2.47, 1.8, 48.3], [0.51, 3.19, 48.34], [0.51, 1.8, 46.29], [2.47, 3.19, 46.29], [2.46, 1.8, 44.24], [0.5, 3.18, 44.21], [0.55, 1.79, 42.07], [2.49, 3.18, 42.21], [2.51, 1.79, 40.27], [0.56, 3.2, 39.98]], "largest_force_eV_per_A": 0.035}, "notes_on_the_results": {"warnings": ["The slab of Bi₂In₄S₉ carries a field, by which its levels are put 0.15 eV lower at the interface than in its middle. The values are less sure for that.", "The joined cell has rearranged, moving an atom of In in Bi₂In₄S₉ by 1.2 Å, and another search could end elsewhere.", "The comparison with measurements had no search of the whole zone, and took every spin–orbit shift from r²SCAN, so it doesn't test how the edges of Bi₂In₄S₉ are found here."]}, "run_times": ["structure search with the learned potential PET-MAD and D3 (108 atoms): 296 s on 16 vCPUs (AMD EPYC).", "r²SCAN+rVV10 potentials and edges of a bulk crystal in our DFT code (30 atoms): 28 s on 16 vCPUs (AMD EPYC).", "HSE06 band edges of a bulk crystal in our DFT code (30 atoms): 12 s on 60 vCPUs (AMD EPYC).", "r²SCAN+rVV10 relaxation of a slab in our DFT code, 7 runs (48 to 108 atoms): 57 to 780 s each on 16 vCPUs (AMD EPYC, Intel Xeon).", "r²SCAN+rVV10 single point of a slab in our DFT code, 7 runs (48 to 108 atoms): 47 to 1,099 s each on 16 vCPUs (AMD EPYC, Intel Xeon).", "HSE06 band edges of Bi₂In₄S₉, at listed points and over the zone, in our DFT code (30 atoms): 33 s on 16 vCPUs (AMD EPYC).", "HSE06 band edges of Bi₂In₄S₉ over the zone, without and with spin–orbit coupling, each started from r²SCAN, in our DFT code (30 atoms): 1,197 s on 16 vCPUs (Intel Xeon)."]}